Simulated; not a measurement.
{"series": "Co clusters on bare monoclinic ZrO₂(-111)", "what_changes": "the number of atoms", "about": "These values are gathered from the members' own records, and the series may have further members that aren't given here. A pair of members is compared in the methods that have both. The methods disagree on it if two put it in opposite orders, each by more than any stated margin, and it's otherwise too close to tell if one is within that margin. Signs are counted likewise. A percentage is null where the mean size is within the margin. Agreement between methods doesn't show that they're right.", "quantities": [{"quantity": "binding of the last atom, against a lone adatom, in eV", "methods_and_checks": ["Slab DFT in our DFT code, on the lowest flat and heaped clusters that a search with learned potentials and DFT found. Each semilocal method relaxed those, and any hybrid's or VASP's values are single points. A positive binding is a gain. One that breaks or much stretches a bond of the slab counts as reacted, and is used only where no other was found, or where most clusters react. A cluster is heaped if an atom sits on top of others, or stands over 1.2 Å above one and clearly further from the slab, so an upright one counts. Any other is called flat, and can be tilted, puckered or even three-dimensional. Either may be a saddle. This method missed our own marks against measurements. In r²SCAN+rVV10, dimers' binding on metals had a median error of 47% (0.09 eV; always guessing the measured median gives 34%), too strong in 6 of 14, with the right sign in 10 of 11 changes over 0.1 eV. Lone atoms' binding, nearly all on metals, had a median error of 26% (0.53 eV; always guessing the measured median gives 15%), too strong in 21 of 26, with the right sign in 48 of 62 changes over 0.1 eV. Whether the flat cluster of six is the lower gave the observed wetting in 50 of 59 pairs, and wrongly said 'wets' in 9 and 'does not wet' in 0, while guessing that metals alone are wetted gets 50. No nitride, silica or passivated face was among these. The search can miss a form's lowest cluster, and the slab, its mesh or a sheet's cell can be too small. A search of twice the effort from another seed, on 25 random pairs whose surface mostly stays intact, ended over 0.1 eV lower for 8 of 129 structures and as much higher for 1 (by at most 1.2 eV, or 11% of that one's binding against free atoms). It found 6 forms that the first hadn't, and missed 3. With a denser mesh (and a metal one layer thicker) or a wider sheet, the binding per atom of 12 clusters of four against free atoms moved by at most 0.09 eV (2%). Heaped less flat moved by at most 0.11 eV (10% of its mean size), but for one case whose new search missed the lowest heap, by 2.0 eV."], "members": [{"member": "2 atoms", "note": "Its own record lists doubts.", "r²SCAN+rVV10": 1.34, "PBEsol": 2.06, "rev-vdW-DF2": 1.87, "HSE06+D3(BJ)": 1.21}, {"member": "3 atoms", "note": "Its own record lists doubts.", "r²SCAN+rVV10": 1.4, "PBEsol": 2.32, "rev-vdW-DF2": 2.04}, {"member": "4 atoms", "note": "Its own record lists doubts.", "r²SCAN+rVV10": 1.29, "PBEsol": 2.17, "rev-vdW-DF2": 2.02}, {"member": "5 atoms", "note": "Its flat form's atoms differ in height by 1.2 Å, so that form isn't a level layer. Its own record lists doubts.", "r²SCAN+rVV10": 1.56, "PBEsol": 2.44, "rev-vdW-DF2": 2.17}, {"member": "6 atoms", "note": "Its flat form's atoms differ in height by 1.0 Å, so that form isn't a level layer. Its own record lists doubts.", "r²SCAN+rVV10": 1.83, "PBEsol": 2.22, "rev-vdW-DF2": 1.88}], "agreement": {"margin": 0.05, "all methods": {"on_each_member's_sign": {"agree": 5, "disagree": 0}, "on_each_pair's_order": {"agree": 4, "disagree": 3, "too_close_to_tell": 3}}, "PBEsol against r²SCAN+rVV10": {"on_each_member's_sign": {"agree": 5, "disagree": 0}, "on_each_pair's_order": {"agree": 6, "disagree": 2, "too_close_to_tell": 2}, "mean_difference": 0.758, "mean_absolute_difference_as_percent_of_the_mean_size": 51.1, "mean_absolute_difference_in_changes_between_members_as_percent_of_their_mean_size": 93.8}, "rev-vdW-DF2 against r²SCAN+rVV10": {"on_each_member's_sign": {"agree": 5, "disagree": 0}, "on_each_pair's_order": {"agree": 4, "disagree": 3, "too_close_to_tell": 3}, "mean_difference": 0.512, "mean_absolute_difference_as_percent_of_the_mean_size": 34.5, "mean_absolute_difference_in_changes_between_members_as_percent_of_their_mean_size": 113.1}}}, {"quantity": "energy per atom over the bulk metal, in eV", "methods_and_checks": ["Slab DFT in our DFT code, on the lowest flat and heaped clusters that a search with learned potentials and DFT found. Each semilocal method relaxed those, and any hybrid's or VASP's values are single points. A positive binding is a gain. One that breaks or much stretches a bond of the slab counts as reacted, and is used only where no other was found, or where most clusters react. A cluster is heaped if an atom sits on top of others, or stands over 1.2 Å above one and clearly further from the slab, so an upright one counts. Any other is called flat, and can be tilted, puckered or even three-dimensional. Either may be a saddle. This method missed our own marks against measurements. In r²SCAN+rVV10, dimers' binding on metals had a median error of 47% (0.09 eV; always guessing the measured median gives 34%), too strong in 6 of 14, with the right sign in 10 of 11 changes over 0.1 eV. Lone atoms' binding, nearly all on metals, had a median error of 26% (0.53 eV; always guessing the measured median gives 15%), too strong in 21 of 26, with the right sign in 48 of 62 changes over 0.1 eV. Whether the flat cluster of six is the lower gave the observed wetting in 50 of 59 pairs, and wrongly said 'wets' in 9 and 'does not wet' in 0, while guessing that metals alone are wetted gets 50. No nitride, silica or passivated face was among these. The search can miss a form's lowest cluster, and the slab, its mesh or a sheet's cell can be too small. A search of twice the effort from another seed, on 25 random pairs whose surface mostly stays intact, ended over 0.1 eV lower for 8 of 129 structures and as much higher for 1 (by at most 1.2 eV, or 11% of that one's binding against free atoms). It found 6 forms that the first hadn't, and missed 3. With a denser mesh (and a metal one layer thicker) or a wider sheet, the binding per atom of 12 clusters of four against free atoms moved by at most 0.09 eV (2%). Heaped less flat moved by at most 0.11 eV (10% of its mean size), but for one case whose new search missed the lowest heap, by 2.0 eV."], "members": [{"member": "2 atoms", "note": "Its own record lists doubts.", "r²SCAN+rVV10": 2.16, "PBEsol": 2.66, "rev-vdW-DF2": 2.45}, {"member": "3 atoms", "note": "Its own record lists doubts.", "r²SCAN+rVV10": 1.92, "PBEsol": 2.23, "rev-vdW-DF2": 2.08}, {"member": "4 atoms", "note": "Its own record lists doubts.", "r²SCAN+rVV10": 1.82, "PBEsol": 2.06, "rev-vdW-DF2": 1.9}, {"member": "5 atoms", "note": "Its flat form's atoms differ in height by 1.2 Å, so that form isn't a level layer. Its own record lists doubts.", "r²SCAN+rVV10": 1.71, "PBEsol": 1.89, "rev-vdW-DF2": 1.77}, {"member": "6 atoms", "note": "Its flat form's atoms differ in height by 1.0 Å, so that form isn't a level layer. Its own record lists doubts.", "r²SCAN+rVV10": 1.59, "PBEsol": 1.82, "rev-vdW-DF2": 1.72}], "agreement": {"margin": 0.04, "all methods": {"on_each_member's_sign": {"agree": 5, "disagree": 0}, "on_each_pair's_order": {"agree": 10, "disagree": 0}}, "PBEsol against r²SCAN+rVV10": {"on_each_member's_sign": {"agree": 5, "disagree": 0}, "on_each_pair's_order": {"agree": 10, "disagree": 0}, "mean_difference": 0.292, "mean_absolute_difference_as_percent_of_the_mean_size": 15.9, "mean_absolute_difference_in_changes_between_members_as_percent_of_their_mean_size": 53.3}, "rev-vdW-DF2 against r²SCAN+rVV10": {"on_each_member's_sign": {"agree": 5, "disagree": 0}, "on_each_pair's_order": {"agree": 10, "disagree": 0}, "mean_difference": 0.144, "mean_absolute_difference_as_percent_of_the_mean_size": 7.8, "mean_absolute_difference_in_changes_between_members_as_percent_of_their_mean_size": 40.0}}}, {"quantity": "heaped less flat, for the whole cluster (positive if flat is lower), in eV", "methods_and_checks": ["Slab DFT in our DFT code, on the lowest flat and heaped clusters that a search with learned potentials and DFT found. Each semilocal method relaxed those, and any hybrid's or VASP's values are single points. A positive binding is a gain. One that breaks or much stretches a bond of the slab counts as reacted, and is used only where no other was found, or where most clusters react. A cluster is heaped if an atom sits on top of others, or stands over 1.2 Å above one and clearly further from the slab, so an upright one counts. Any other is called flat, and can be tilted, puckered or even three-dimensional. Either may be a saddle. This method missed our own marks against measurements. In r²SCAN+rVV10, dimers' binding on metals had a median error of 47% (0.09 eV; always guessing the measured median gives 34%), too strong in 6 of 14, with the right sign in 10 of 11 changes over 0.1 eV. Lone atoms' binding, nearly all on metals, had a median error of 26% (0.53 eV; always guessing the measured median gives 15%), too strong in 21 of 26, with the right sign in 48 of 62 changes over 0.1 eV. Whether the flat cluster of six is the lower gave the observed wetting in 50 of 59 pairs, and wrongly said 'wets' in 9 and 'does not wet' in 0, while guessing that metals alone are wetted gets 50. No nitride, silica or passivated face was among these. The search can miss a form's lowest cluster, and the slab, its mesh or a sheet's cell can be too small. A search of twice the effort from another seed, on 25 random pairs whose surface mostly stays intact, ended over 0.1 eV lower for 8 of 129 structures and as much higher for 1 (by at most 1.2 eV, or 11% of that one's binding against free atoms). It found 6 forms that the first hadn't, and missed 3. With a denser mesh (and a metal one layer thicker) or a wider sheet, the binding per atom of 12 clusters of four against free atoms moved by at most 0.09 eV (2%). Heaped less flat moved by at most 0.11 eV (10% of its mean size), but for one case whose new search missed the lowest heap, by 2.0 eV."], "members": [{"member": "3 atoms", "note": "Its own record lists doubts.", "r²SCAN+rVV10": 0.55, "PBEsol": 0.31, "rev-vdW-DF2": 0.2}, {"member": "4 atoms", "note": "Its own record lists doubts.", "r²SCAN+rVV10": 0.17, "PBEsol": -0.26, "rev-vdW-DF2": -0.3, "HSE06+D3(BJ)": 0.54}, {"member": "5 atoms", "note": "Its flat form's atoms differ in height by 1.2 Å, so that form isn't a level layer. Its own record lists doubts.", "r²SCAN+rVV10": -0.02, "PBEsol": -0.22, "rev-vdW-DF2": -0.23}, {"member": "6 atoms", "note": "Its flat form's atoms differ in height by 1.0 Å, so that form isn't a level layer. Its own record lists doubts.", "r²SCAN+rVV10": -0.25, "PBEsol": -0.52, "rev-vdW-DF2": -0.31, "HSE06+D3(BJ)": -0.38}], "agreement": {"margin": 0.05, "all methods": {"on_each_member's_sign": {"agree": 2, "disagree": 1, "too_close_to_tell": 1}, "on_each_pair's_order": {"agree": 4, "disagree": 1, "too_close_to_tell": 1}}, "PBEsol against r²SCAN+rVV10": {"on_each_member's_sign": {"agree": 2, "disagree": 1, "too_close_to_tell": 1}, "on_each_pair's_order": {"agree": 5, "disagree": 0, "too_close_to_tell": 1}, "mean_difference": -0.285, "mean_absolute_difference_as_percent_of_the_mean_size": 115.2, "mean_absolute_difference_in_changes_between_members_as_percent_of_their_mean_size": 27.8}, "rev-vdW-DF2 against r²SCAN+rVV10": {"on_each_member's_sign": {"agree": 2, "disagree": 1, "too_close_to_tell": 1}, "on_each_pair's_order": {"agree": 4, "disagree": 1, "too_close_to_tell": 1}, "mean_difference": -0.273, "mean_absolute_difference_as_percent_of_the_mean_size": 110.1, "mean_absolute_difference_in_changes_between_members_as_percent_of_their_mean_size": 52.9}, "HSE06+D3(BJ) against r²SCAN+rVV10": {"on_each_member's_sign": {"agree": 2, "disagree": 0}, "on_each_pair's_order": {"agree": 1, "disagree": 0}, "mean_difference": 0.12, "mean_absolute_difference_as_percent_of_the_mean_size": 119.0, "mean_absolute_difference_in_changes_between_members_as_percent_of_their_mean_size": 119.0}}}]}